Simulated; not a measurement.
{"series": "Paramagnetic pairs with an interstitial N in 4H-SiC, at the charge 0", "what_changes": "its partner (a small v is a vacancy)", "about": "These values are gathered from the members' own records, and the series may have further members that aren't given here. A pair of members is compared in the methods that have both. The methods disagree on it if two put it in opposite orders, each by more than any stated margin, and it's otherwise too close to tell if one is within that margin. Signs are counted likewise. A percentage is null where the mean size is within the margin. Agreement between methods doesn't show that they're right.", "quantities": [{"quantity": "the principal hyperfine coupling of ¹³C, for the shell and along the axis where it's largest in HSE06, in MHz", "methods_and_checks": ["These are calculated by DFT in VASP, in HSE06, a dielectric-dependent PBE0, r²SCAN and PBEsol, all at HSE06's static structure, with no spin–orbit coupling. Even in the hybrids, a small isotropic part can be off by tens of per cent or more for that reason, as each record's tests on radicals show. Each cell has one k-point. For the same spin density a coupling goes as 1/S. Against measured couplings, HSE06's median error in size was 7% for nuclei other than transition-metal guests' own, which passed our check, and 39% for those, which missed it: d³ and d⁵ ions were too small, and the d⁷ and d⁸ ions of Co, Ni and Cu too large."], "members": [{"member": "C_i, S = 1/2", "note": "never the lowest charge", "HSE06": 157.0, "DD-PBE0": 144.0, "r²SCAN": 202.0, "PBEsol": 112.0}, {"member": "O_i, S = 1/2", "note": "never the lowest charge", "HSE06": -36.2, "DD-PBE0": -34.2, "PBEsol": -26.7}, {"member": "S_C, S = 1/2", "note": "on the hexagonal site of C; never the lowest charge. In PBEsol this coupling differs between the one k-point and a mesh by 22% of the larger.", "HSE06": 67.8, "DD-PBE0": 65.7, "r²SCAN": 70.2, "PBEsol": 58.6}, {"member": "Ti_Si, S = 1/2", "note": "on the quasi-cubic site of Si", "HSE06": -33.4, "DD-PBE0": -31.7, "PBEsol": -24.9}]}, {"quantity": "the principal hyperfine coupling of ²⁹Si, for the shell and along the axis where it's largest in HSE06, in MHz", "methods_and_checks": ["These are calculated by DFT in VASP, in HSE06, a dielectric-dependent PBE0, r²SCAN and PBEsol, all at HSE06's static structure, with no spin–orbit coupling. Even in the hybrids, a small isotropic part can be off by tens of per cent or more for that reason, as each record's tests on radicals show. Each cell has one k-point. For the same spin density a coupling goes as 1/S. Against measured couplings, HSE06's median error in size was 7% for nuclei other than transition-metal guests' own, which passed our check, and 39% for those, which missed it: d³ and d⁵ ions were too small, and the d⁷ and d⁸ ions of Co, Ni and Cu too large."], "members": [{"member": "C_i, S = 1/2", "note": "never the lowest charge", "HSE06": -128.0, "DD-PBE0": -129.0, "r²SCAN": -134.0, "PBEsol": -131.0}, {"member": "O_i, S = 1/2", "note": "never the lowest charge", "HSE06": -120.0, "DD-PBE0": -119.0, "r²SCAN": -126.0, "PBEsol": -116.0}, {"member": "S_C, S = 1/2", "note": "on the hexagonal site of C; never the lowest charge. In PBEsol this coupling differs between the one k-point and a mesh by 20% of the larger.", "HSE06": -168.0, "DD-PBE0": -157.0, "r²SCAN": -172.0, "PBEsol": -134.0}, {"member": "Ti_Si, S = 1/2", "note": "on the quasi-cubic site of Si", "HSE06": -121.0, "DD-PBE0": -118.0, "r²SCAN": -126.0, "PBEsol": -112.0}], "agreement": {"margin": 1.0, "all methods": {"on_each_member's_sign": {"agree": 4, "disagree": 0}, "on_each_pair's_order": {"agree": 5, "disagree": 0, "too_close_to_tell": 1}}, "DD-PBE0 against HSE06": {"on_each_member's_sign": {"agree": 4, "disagree": 0}, "on_each_pair's_order": {"agree": 5, "disagree": 0, "too_close_to_tell": 1}, "mean_difference": 3.5, "mean_absolute_difference_as_percent_of_the_mean_size": 3.0, "mean_absolute_difference_in_changes_between_members_as_percent_of_their_mean_size": 25.2}, "r²SCAN against HSE06": {"on_each_member's_sign": {"agree": 4, "disagree": 0}, "on_each_pair's_order": {"agree": 5, "disagree": 0, "too_close_to_tell": 1}, "mean_difference": -5.25, "mean_absolute_difference_as_percent_of_the_mean_size": 3.9, "mean_absolute_difference_in_changes_between_members_as_percent_of_their_mean_size": 4.6}, "PBEsol against HSE06": {"on_each_member's_sign": {"agree": 4, "disagree": 0}, "on_each_pair's_order": {"agree": 5, "disagree": 0, "too_close_to_tell": 1}, "mean_difference": 11.0, "mean_absolute_difference_as_percent_of_the_mean_size": 9.3, "mean_absolute_difference_in_changes_between_members_as_percent_of_their_mean_size": 76.8}}}]}